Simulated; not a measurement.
{"formula": "Fe4P6ON12", "space_group": "I-43m", "property": "effective masses", "method": {"name": "r²SCAN without spin–orbit coupling or phonons, as the bare bands' conductivity masses, averaged over each edge's carriers at 300 K", "program": "The DFT code and BoltzTraP2 26.3.1", "known_error": "We have no test on magnets or on bands as narrow as its electrons' and holes', whose masses depend strongly on the functional, and whose real carriers often hop as small polarons."}, "notes": ["The distance to the next band is the least at one k-point, among the states within 0.1 eV of the edge.", "The masses are averaged over magnetic domains.", "A density-of-states mass is that of one band with both spins which would hold as many carriers.", "The moments are held in their order, which a real crystal may have lost at 300 K. Another order, even of nearly the same energy, can halve or double a heavy mass.", "Coordinates of k are in the reciprocal axes of the conventional cell.", "The remaining notes are on the crystal's structure and ground state.", "r²SCAN can choose the wrong magnetic order, or give one to a crystal that really has none."], "caution": "Some of these results are doubtful; see the notes after them.", "values": {"electron_mass_mₑ": 11, "electron_density_of_states_mass_mₑ": 9.1, "effective_density_of_conduction_states_at_300_K_per_cm3": 6.9e+20, "conduction_bottom_at": "near k = (0.57, 0.3, 0.27)", "distance_to_the_next_conduction_band_of_its_spin_eV": 0.04, "distance_to_the_conduction_bottom_of_the_other_spin_eV": 0.04, "hole_mass_mₑ": 17, "hole_density_of_states_mass_mₑ": 9.5, "effective_density_of_valence_states_at_300_K_per_cm3": 7.4e+20, "valence_top_at": "Γ", "distance_to_the_next_valence_band_of_its_spin_eV": 0.0, "distance_to_the_valence_top_of_the_other_spin_eV": 0.08}, "structure": {"cell": {"a": 8.055}, "sites": [["Fe", "8c", 0.1458, 0.1458, 0.1458], ["P", "12d", 0.25, 0.5, 0], ["O", "2a", 0, 0, 0], ["N", "24g", 0.1381, 0.1381, 0.4028]], "relaxed_in": "r²SCAN", "starting_structure": "a guess, made by putting other elements into another crystal's structure, and relaxing or resizing it with learned potentials"}, "ground_state": {"method": "r²SCAN", "program": "dft", "energy_above_hull_meV_per_atom": 0, "magnetic_order": "ferrimagnetic"}, "notes_on_the_results": {"notes": ["The gap of these bands, 0.97 eV, is well under HSE06's, 3.62, but HSE06 can overstate the gaps of such compounds, so either may be the nearer.", "The remaining notes are on the crystal's structure and ground state.", "Its opposed Fe moments are equal, as in an antiferromagnet, and it counts as ferrimagnetic only because the cell that was calculated lacks the symmetry that relates their sites in the structure that is given.", "A distortion to a lower symmetry strains the crystal by up to 0.2% and shifts atoms by up to 0.05 Å, which is averaged out in the structure that is given.", "Without a U, the gap in r²SCAN of a compound with moments on an open d shell can be several times too narrow."]}, "run_times": {"this_property": ["r²SCAN single point with band energies, 5 runs (23 atoms, 168 k-points, spin-polarised): from 52 s (bands at 1 k-point) to 2.3 min (bands at 320 k-points) on 16 vCPUs (AMD EPYC), summing to 8.5 min.", "BoltzTraP2, band interpolation and Boltzmann transport (23 atoms, 11 bands, 322 irreducible k-points): 8 s on 4 vCPUs (Intel Xeon).", "Together these used 2.3 vCPU-hours."]}}